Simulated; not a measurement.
{"reaction": "CuI + SiH2Cl2 → CuH(SiHCl2)I", "what": "Oxidative addition in the gas: the metal inserts into the Si–H bond of SiH2Cl2.", "about": "One reaction of two uncharged molecules in the gas. The first is a precursor for atomic layer or chemical vapour deposition, a fragment of one or the product of its earlier exchanges, and the other a co-reactant, etchant, by-product or radical that it may meet. Such reactions run where doses overlap, and are only analogues of those on a surface. The reaction was listed by rule, so the same pair may react faster in another way, and its molecules may never have been made. Each is taken as a monomer, though some, such as BH3 and many of Al's, dimerise. Formulas show which atoms are joined, and no multiple bonds.", "method": {"program": "PySCF 2.15.1, in Gaussian basis sets with density fitting. Elements beyond Kr have scalar-relativistic core potentials, and lighter ones no relativity.", "search": "The learned potential OrbMol-v2 searched each molecule's shapes, conformers and spins. It sought the path from random guesses with the bonds half made, and by drawing the free molecules together, and followed each saddle down on both sides. Isomers of one complex are taken to interconvert freely.", "structures": "The lowest few forms of each molecule and the lowest path's saddles were relaxed in ωB97X-D3(BJ), in def2-TZVP with def2-SVP on C and H. So were that path's intermediates, and the reactants' complex and the deepest one where the potential binds them by over 34 kJ/mol, in one whole spin. That functional also gave the harmonic vibrations (by finite differences), the dipoles, the Mayer bond orders and the Hirshfeld charges, whose free atoms are spherical, spin-restricted Hartree–Fock ones.", "energies": "Single points on those structures in def2-TZVPD, with no counterpoise correction. ωB97M-V is the main method, and each molecule has the spin that is lowest in it. Open shells are unrestricted, and so is a singlet saddle, pair's complex or molecule with a partly filled d shell, where ωB97X-D3(BJ) finds that lower. Those states were tested for stability only in that functional, from which the others start. The d⁰ molecules of Cr, Ru and Os were tested too, unless a doubt says otherwise, but are taken as open shells only where all four functionals prefer that by 8 kJ/mol or more, since exact exchange favours it. Other singlet molecules are restricted and untested. r²SCAN has no exact exchange, and usually puts barriers too low. Spin–orbit coupling is left out, but for the levels of free O, OH and halogen atoms, which are from separate first-order PBE0 runs in our DFT code.", "CCSD(T)": "On restricted Hartree–Fock orbitals with a frozen core, in def2-TZVPP, plus MP2's change on going to def2-QZVPP. It isn't extrapolated to a complete basis. Transition metals' outer s and p shells, and the d shells of Ga to Br and In to I, are correlated in these valence bases with no counterpoise correction, which overbinds their saddles and complexes (by up to 26 kJ/mol, or 39%, in a few tests in MP2).", "thermal_terms": "Ideal gases at 1 bar, of rigid rotors with unscaled harmonic vibrations, each in one conformer. The entropy of modes under about 100 cm⁻¹ is damped by Grimme's formula. All the methods share these terms."}, "known_errors": ["Against measurements on small molecules, ωB97M-V missed three of our five marks. Its reaction enthalpies are off by 7 kJ/mol on average (8%) in 27 cases with no transition metal, which passed, and by 20 (24%) in 14 with one, which missed. Its 16 rates of abstraction are off threefold on average, which passed. Its 12 other rates are off twentyfold, and their changes between like cases by 106%, which missed. The worst are its only two of transition metals: Ti(NMe2)4 with NH3 is ten million times too slow, for no known reason, and Fe(CO)4 with H2, which changes spin, 20,000 times too fast. Its 20 activation energies are off by 7 kJ/mol (42%), which missed. In that order CCSD(T), which lacks that Ti case, is off by 6%, 16%, elevenfold, eightfold and 21%. Four more cases have no calculated rate. Nearly all the rates are of silanes and germanes, and none is of Mo, W, Ru, Rh or Ir, nor of an exchange between centres, a silylation, an addition to an oxo or a transfer of O.", "In 47 random cases with a rate, most of them small, a separate search from other random starts gave one over ten times higher in 1 (2%), by 300,000 times, and over ten times lower in 2.", "DFT refines only the potential's lowest saddle for a stage, unless that fails. "], "caution": "Some of these results are doubtful; see the notes after them.", "molecules": {"CuI": {"spin": "singlet", "charges_e": ["Cu +0.36"], "dipole_D": 5.15, "symmetry_number": 1}, "SiH2Cl2": {"spin": "singlet", "reacting_bonds": ["Si–H 1.47 Å, order 0.94"], "charges_e": ["Si +0.35"], "dipole_D": 1.23, "symmetry_number": 2}, "CuH(SiHCl2)I": {"spin": "triplet", "reacting_bonds": ["Cu–Si 2.43 Å, order 0.51", "Cu–H 1.52 Å, order 0.74"], "charges_e": ["Cu +0.32"], "dipole_D": 0.84, "symmetry_number": 1}}, "the_parted_bond_in_the_product": "Si–H 3.90 Å, order 0.02", "reaction_enthalpy_at_298_K_kJ_mol": {"ωB97M-V": 208.8, "PW6B95-D3(BJ)": 183.9, "PBE0-D3(BJ)": 168.8, "r²SCAN-D4": 123.0, "CCSD(T)": 209.2, "range": "86.2 kJ/mol, 48% of their mean size", "signs": "agree"}, "of_which_zero_point_kJ_mol": -8.0, "reaction_entropy_at_298_K_J_mol_K": -111.1, "ωB97M-V_reaction_free_energy_at_1_bar_kJ_mol": {"100 °C": 251.2, "200 °C": 263.5, "300 °C": 275.7, "400 °C": 287.7}, "paths": [{"whole_spin": "singlet", "tries": 240, "path": "None was found, which doesn't show that the reaction is slow.", "lowest_complexes_found": [{"what": "the reactants' complex", "enthalpy_over_the_free_reactants_at_298_K_kJ_mol": {"ωB97M-V": -71.8, "PW6B95-D3(BJ)": -73.2, "PBE0-D3(BJ)": -78.0, "r²SCAN-D4": -95.6, "range": "23.8 kJ/mol, 30% of their mean size", "signs": "agree"}, "entropy_at_298_K_J_mol_K": -136.2, "parting": ["Si–H 1.47 Å, order 0.95"], "forming": ["Cu–Si 2.89 Å, order 0.09", "Cu–H 3.03 Å, order 0.00"], "other_bonds_between_the_two": ["Cu–Cl 2.24 Å, order 0.48"], "charge_on_the_first_reactants_atoms_e": -0.15}]}, {"whole_spin": "triplet", "tries": 216, "path": "The lowest found, which DFT didn't confirm whole, so it has no rate. A lower one may exist.", "stages": [{"no_saddle_in_DFT": "The potential has one between the reactants' complex and the product. DFT converged no saddle from it.", "electronic_energy_of_the_potentials_saddle_over_the_free_reactants_kJ_mol": {"ωB97M-V": 278.2, "PW6B95-D3(BJ)": 248.0, "PBE0-D3(BJ)": 231.7, "r²SCAN-D4": 188.4, "range": "89.8 kJ/mol, 38% of their mean size", "signs": "agree"}}]}], "doubts": ["Some of these results are doubtful; see the notes after them."], "notes_on_the_results": {"caution": ["No singlet minimum was found for CuH(SiHCl2)I. In ωB97X-D3(BJ) every such start rearranged, the best to a form at least 272 kJ/mol lower, in which a new Si–H bond has formed. So the values below are for a high-lying triplet, and not for what the pair would really form."], "doubts": ["CCSD(T) is unsure for CuH(SiHCl2)I, whose T1 diagnostic is 0.068.", "In ωB97X-D3(BJ) CuH(SiHCl2)I has a singlet form at least 272 kJ/mol lower, in which a new Si–H bond has formed, so it may not last."]}, "run_times": ["search over shapes, conformers and spins, with the learned potential OrbMol-v2, 3 runs (2 to 7 atoms): 12 to 28 s each on 4 vCPUs (AMD EPYC, Intel Xeon).", "ωB97X-D3(BJ) relaxations and vibrations, and single points in four functionals, in PySCF, 2 runs (2 to 7 atoms): 67 to 1,872 s each on 16 vCPUs (AMD EPYC, Intel Xeon).", "ωB97X-D3(BJ) relaxations and vibrations, and single points in four functionals, in PySCF (5 atoms): 66 s on 4 vCPUs (AMD EPYC).", "search for a reaction's path, with the learned potential OrbMol-v2, 4 runs (7 atoms): 119 to 358 s each on 16 vCPUs (AMD EPYC).", "ωB97X-D3(BJ) relaxation of a complex, its vibrations, and single points in four functionals, in PySCF (7 atoms): 342 s on 8 vCPUs (AMD EPYC).", "ωB97X-D3(BJ) saddle search and vibrations, and single points in four functionals, in PySCF (7 atoms): 3,795 s on 8 vCPUs (AMD EPYC).", "CCSD(T) in a triple-zeta basis, and MP2 in that and a quadruple-zeta one, in PySCF, 2 runs (2 to 5 atoms): 63 to 81 s each on 4 vCPUs (AMD EPYC).", "CCSD(T) in a triple-zeta basis, and MP2 in that and a quadruple-zeta one, in PySCF (7 atoms): 8,776 s on 16 vCPUs (AMD EPYC)."]}